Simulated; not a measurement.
{"formula": "Zr6RhS2", "space_group": "Pnnm", "property": "orbital make-up of the electronic states", "method": {"name": "r²SCAN, with Löwdin's projections of the states", "program": "our DFT code", "known_error": "In our tests on 61 crystals, our DFT code and VASP agreed within 0.05 eV on a centre and 1 point on a share nine times in ten, but another choice of orbitals often changes a share by 10 to 60% of itself, and typically moves a centre by 0.1 eV, or by 0.3 for an early metal's d and 0.7 for a metal's p."}, "notes": ["Our DFT code projects the states on free atoms' orbitals, made orthogonal by Löwdin's method, and our own script averages over energy, so counts and shares are approximate.", "A shell's centre is the mean energy of the middle 80% of its filled states, over all its element's atoms, and its marks are the means around their 10% and 90% points. Its count includes its share of the bonds, so a formally empty shell has one too.", "Energies are from the Fermi level, and states are counted down to −12 eV, or −17 for Zr 4d and S 3p. A shell may have gaps between its marks, so its centre is a mean and needn't be a level. Weight in a distant band can pull a mark far out, and the centre too.", "Densities of states are of both spins, and are converged to about 5%, except beside narrow peaks and in dips. Those at the Fermi level are averaged over about 0.1 eV, so beside a steep edge they take in its tail.", "The rest of the states lies in shells that aren't named, such as most elements' outer s, or in no orbital, as between the atoms. Most metals' empty p shells aren't projected on, so their neighbours' counts and shares take in part of that weight."], "values": {"filled_shells": {"Zr 4d": {"electrons_per_atom": 3.1, "centre_eV": -1.96, "lower_mark_eV": -5.7, "upper_mark_eV": -0.4}, "Rh 4d": {"electrons_per_atom": 8.2, "centre_eV": -3.28, "lower_mark_eV": -3.9, "upper_mark_eV": -1.9}, "S 3p": {"electrons_per_atom": 4.5, "centre_eV": -5.75, "lower_mark_eV": -6.8, "upper_mark_eV": -3.7}}, "states_at_the_fermi_level_per_eV_per_atom": 0.71, "mean_states_per_eV_per_atom_in_ranges_from_the_fermi_level": {"−1.5 to 0 eV": 0.84, "−0.3 to 0 eV": 0.66, "0 to 0.3 eV": 0.82, "0 to 1.5 eV": 0.74}, "shares_at_the_fermi_level_percent": {"Zr 4d": 81, "Rh 4d": 6, "S 3p": 2, "the rest": 11}, "states_at_the_fermi_level_per_eV_per_atom_of_its_element": {"Zr 4d": 0.86, "Rh 4d": 0.36, "S 3p": 0.069}}, "structure": {"cell": {"a": 12.909, "b": 15.664, "c": 3.464}, "sites": [["Zr", "4g", 0.0227, 0.104, 0], ["Zr", "4g", 0.0814, 0.5795, 0], ["Zr", "4g", 0.3026, 0.707, 0], ["Zr", "4g", 0.3354, 0.4791, 0], ["Zr", "4g", 0.3778, 0.9111, 0], ["Zr", "4g", 0.4186, 0.2514, 0], ["Rh", "4g", 0.2619, 0.0874, 0], ["S", "4g", 0.0674, 0.2865, 0], ["S", "4g", 0.1864, 0.8462, 0]], "relaxed_in": "r²SCAN", "starting_structure": "a guess, made by putting other elements into another crystal's structure, and relaxing or resizing it with learned potentials"}, "ground_state": {"method": "r²SCAN", "program": "our DFT code", "energy_above_hull_meV_per_atom": 2, "magnetic_order": "none"}, "notes_on_the_results": {"notes": ["Within 1.5 eV of the Fermi level the density of states, per eV and atom and averaged over about 0.1 eV, is highest (1.11) at −0.60 eV. Within 1.5 eV of the Fermi level it is lowest (0.61) at +0.75 eV."]}, "run_times": {"this_property": ["Our DFT code, r²SCAN single point with density of states (36 atoms, 90 k-points, 475-point k-mesh for the density of states): 5.4 min on 16 vCPUs (Intel Xeon)."]}}